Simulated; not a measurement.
{"material": "P6₃/mmc Pt₂B(10-10) on Cm ScAl₃N₄(010) [wurtzite (11-20)]", "family": "metals on semiconductors and insulators", "design": {"substrate": "ScAl3N4", "film": "Pt2B", "fit": 1}, "method": "One abrupt interface between two stoichiometric slabs in vacuum, at 0 K, with the film strained to the substrate. Indices are on the axes of each space group's standard setting. Each crystal was relaxed beforehand in r²SCAN+rVV10 in VASP. The learned potential PET-MAD ranked its faces and endings, and with D3 chose the arrangement, and but for magnetic metals and some other magnets set the film's thinning and inner displacements and each slab's far face, which DFT holds as they are. r²SCAN+rVV10 in our DFT code (PAW, 480 eV, dipole correction) relaxed up to 6 Å on each side of the interface, and the same atoms of each slab alone, for up to three pairs of endings. The values are those of the pair with the highest work of separation less the cost of its two cuts, which is the potential's less what the bare slabs gain in DFT. Band edges are those of the unstrained bulk crystals in HSE06, plus any spin–orbit shift from r²SCAN in VASP, lined up by the atoms' potentials in each slab's middle, and followed to the interface along any field there.", "check_against_measurements": {"summary": "The barriers were compared with published measurements on 249 pairs, whatever face was measured and with a pair's two barriers related by its measured gap, and were 0.45 eV off for electrons and 0.53 for holes (root mean square), with the largest misses on wide gaps. Their differences between two substrates under one metal beat predicting none, though for electrons only narrowly without the gaps of over 5 eV, but those between two metals on one substrate didn't: they were 0.44 eV off against 0.38, though 70% of those measured at 0.2 eV or more had the right sign. The works were compared with those of 62 pairs, mostly from liquid drops on ceramics or glass and then raised by 28% (the median by which the solid metals' calculated surface energies exceed their liquids' measured surface tensions), and were 0.76 J/m² too high on average, most of all on nitrides, SiC and diamond, and their differences were worse than predicting none (1.04 against 0.54 J/m²). The dipole is unchecked. Where two metals' barriers were calculated to differ by 0.65 eV or more, the measured difference was typically a third of that, so a ranking of metals is the calculation's, and may not hold in real contacts. The 25 electron barriers that were calculated at 0.6 eV or less, with 1.5 eV or more for holes, were 0.5 eV too low on average. About a fifth of the library was added after this comparison: most of its magnets, ordered alloys and semimetals, every crystal of over 24 atoms, and those with Pr, Nd or a noble gas. Eleven electron barriers with those metals, seven of them Cr's, were then 0.77 eV off, or 0.43 without Cr on BN, which was 2.2 eV too low. Three more were stopped unfinished.", "properties": {"electron barrier": {"bar": "missed, with an error in a change of substrate of 0.63 eV, against a bar of 0.40 and 1.31 for predicting no change", "least_change_taken_as_resolved": "0.65 eV"}, "hole barrier": {"bar": "missed, with an error in a change of substrate of 0.80 eV, against a bar of 0.40 and 1.71 for predicting no change", "least_change_taken_as_resolved": "0.8 eV"}}, "failed": {"a barrier's change between two metals on one substrate": "an error of 0.44 eV, against a bar of 0.40 and 0.38 for predicting no change", "work of separation": "an error in a change of 1.04 J/m², against a bar of 0.45 and 0.54 for predicting no change"}}, "known_limit": "Against measurements of liquid metals on crystals with a gap, this method's works of separation did worse than predicting no change. They are those of ideal, clean faces, and can be many times the measured ones, above all on diamond, SiC and nitrides. Our DFT code often warns that a k-mesh, which is shifted off Γ, lacks the crystal's symmetry. For 107 bulk crystals with that warning, the HSE06 gaps were within 0.1 eV of VASP's. Its effect on the slabs is untested.", "warnings": ["ScAl₃N₄ is a small ordered cell, which stands for a crystal whose mixed atoms are usually disordered. Its gap and band edges may differ from a random one's by a few tenths of an eV.", "Nothing tests how far the two crystals would react in time, or whether this interface could be grown. Other faces, endings or oxygen contents can give very different values."], "caution": "Some of these results are doubtful; see the notes after them.", "substrate": {"formula": "ScAl3N4", "space_group": "Cm", "lattice_lengths_A": [11.554, 3.202, 5.592], "face": "(010)", "cells_in_the_ending": 1, "outer_planes_before_relaxing": "ScAl₃N₄, ScAl₃N₄ at 1.6 Å", "on_the_relaxed_bare_face": "each element's outermost atom lies at a depth of 0.0 Å for Sc, 0.1 Å for N and 0.4 Å for Al", "hse06_gap_eV": 5.04, "r2scan_rvv10_gap_without_spin_orbit_coupling_eV": 4.23, "spin_orbit_coupling_included": false, "bare_ionisation_energy_eV": 6.02, "bare_electron_affinity_eV": 0.98}, "film": {"formula": "Pt2B", "space_group": "P6_3/mmc", "lattice_lengths_A": [2.923, 2.923, 10.326], "face": "(10-10)", "cells_in_the_ending": 1, "outer_planes_before_relaxing": "Pt₂B, Pt₂B at 0.8 Å, Pt₂B at 2.5 Å", "on_the_relaxed_bare_face": "each element's outermost atom lies at a depth of 0.0 Å for Pt and 0.2 Å for B", "note": "The lattice lengths are the unstrained crystal's, and the bare levels the strained film's.", "bare_work_function_eV": 5.41}, "fit": "2 cells of Pt₂B(10-10) on 1 of ScAl₃N₄(010), with [1-210] along [001], in 56.5 Å² and 156 atoms; the film is strained by −2.1% and −4.3% in the plane and +5.3% along its normal", "values": {"electron_barrier_eV": 2.28, "hole_barrier_eV": 2.76, "work_of_separation_J_per_m2": 3.18, "shortest_distance_across_A": 1.43, "interface_dipole_eV": 2.14}, "standard_errors": {}, "definitions": {"electron_barrier_eV": "The substrate's conduction edge less the Fermi level.", "hole_barrier_eV": "The Fermi level less the substrate's valence edge.", "work_of_separation_J_per_m2": "The energy to part the interface into two relaxed slabs, with the film still strained.", "shortest_distance_across_A": "The shortest distance between an atom of the substrate and one of the film.", "interface_dipole_eV": "How far joining raises the film's levels against the substrate's, from where a common vacuum level puts them."}, "search": ["the learned potential PET-MAD, with D3's dispersion, relaxed 32 placings, and has a work of separation of 3.29 J/m² for this one", "ScAl₃N₄ ends, before relaxing and in one cell of its face, in ScAl₃N₄, ScAl₃N₄ at 1.6 Å", "Pt₂B ends, before relaxing and in one cell of its face, in Pt₂B, Pt₂B at 0.8 Å, Pt₂B at 2.5 Å", "ScAl₃N₄'s indices are on its ordered cell's axes, and its (010) is the (11-20) face of its parent wurtzite"], "other_endings": [], "bonding": "shortest distance across 1.43 Å (B–N, the film's atom first); contacts within 1.17 times their covalent radii and 0.7 Å of both atoms' shortest: B–N 3.5 per nm² at 1.43–1.46 Å, Pt–N 3.5 per nm² at 2.08–2.23 Å, Pt–Al 7.1 per nm² at 2.42–2.84 Å, Pt–Sc 3.5 per nm² at 2.78–2.92 Å", "structure": {"cell_A": [[5.592, 0.0, 0.0], [0.0, 10.111, 0.0], [0.0, 0.0, 44.8]], "symbols": "Sc Al Al Al N N N N Sc Al Al Al N N N N Sc Al Al Al N N N N Sc Al Al Al N N N N Sc Al Al Al N N N N Sc Al Al Al N N N N Sc Al Al Al N N N N Sc Al Al Al N N N N Sc Al Al Al N N N N Sc Al Al Al N N N N Sc Al Al Al N N N N Sc Al Al Al N N N N Pt Pt B Pt Pt B Pt Pt B Pt Pt B Pt Pt B Pt Pt B Pt Pt B Pt Pt B Pt Pt B Pt Pt B Pt Pt B Pt Pt B Pt Pt B Pt Pt B Pt Pt B Pt Pt B Pt Pt B Pt Pt B Pt Pt B Pt Pt B", "substrate_atoms": 96, "positions_from_the_learned_potential_A": [[2.72, 4.99, 6.81], [4.48, 2.71, 7.39], [3.01, 0.13, 7.26], [4.41, 7.66, 7.3], [4.64, 4.47, 7.1], [2.86, 1.93, 7.18], [4.55, 9.41, 6.9], [2.78, 6.93, 7.18], [0.03, 10.06, 8.49], [1.87, 7.6, 8.63], [5.57, 5.1, 8.59], [1.83, 2.55, 8.64], [2.0, 9.51, 8.63], [0.0, 7.06, 8.64], [1.73, 4.41, 8.51], [0.01, 2.03, 8.69], [2.77, 5.04, 10.17], [4.69, 2.62, 10.28], [2.84, 0.04, 10.24], [4.64, 7.6, 10.26], [4.78, 4.52, 10.23], [2.82, 2.01, 10.24], [4.58, 9.48, 10.17], [2.78, 7.12, 10.25], [0.0, 10.11, 11.82], [1.91, 7.68, 11.82], [0.04, 5.11, 11.82], [1.86, 2.54, 11.82], [2.0, 9.58, 11.82], [0.04, 7.07, 11.82], [1.76, 4.41, 11.82], [0.0, 2.08, 11.82], [2.8, 5.05, 13.42], [4.7, 2.63, 13.42], [2.83, 0.05, 13.42], [4.66, 7.6, 13.42], [4.79, 4.53, 13.42], [2.84, 2.01, 13.42], [4.55, 9.47, 13.42], [2.8, 7.13, 13.42], [0.0, 10.11, 15.02], [1.91, 7.68, 15.02], [0.04, 5.11, 15.02], [1.86, 2.54, 15.02], [2.0, 9.58, 15.02], [0.04, 7.07, 15.02], [1.76, 4.41, 15.02], [0.0, 2.08, 15.02], [2.8, 5.05, 16.62], [4.7, 2.63, 16.62], [2.83, 0.05, 16.62], [4.66, 7.6, 16.62], [4.79, 4.53, 16.62], [2.84, 2.01, 16.62], [4.55, 9.47, 16.62], [2.8, 7.13, 16.62], [0.0, 10.11, 18.22], [1.91, 7.68, 18.22], [0.04, 5.11, 18.22], [1.86, 2.54, 18.22], [2.0, 9.58, 18.22], [0.04, 7.07, 18.22], [1.76, 4.41, 18.22], [0.0, 2.08, 18.22], [2.8, 5.05, 19.83], [4.7, 2.61, 19.79], [2.83, 0.05, 19.82], [4.65, 7.61, 19.8], [4.79, 4.52, 19.82], [2.83, 2.01, 19.81], [4.57, 9.48, 19.87], [2.8, 7.13, 19.81], [5.58, 10.09, 21.51], [1.88, 7.67, 21.37], [0.04, 5.1, 21.39], [1.85, 2.55, 21.37], [1.98, 9.57, 21.41], [0.01, 7.07, 21.4], [1.77, 4.43, 21.47], [0.0, 2.05, 21.37], [2.82, 5.05, 23.09], [4.67, 2.58, 22.91], [2.82, 0.04, 22.98], [4.61, 7.63, 22.97], [4.78, 4.46, 22.97], [2.83, 1.97, 22.95], [4.54, 9.48, 23.19], [2.78, 7.14, 22.97], [5.33, 9.98, 25.02], [1.8, 7.68, 24.45], [0.07, 5.09, 24.48], [1.86, 2.45, 24.51], [1.87, 9.6, 24.56], [0.05, 6.98, 24.4], [1.75, 4.3, 24.61], [0.02, 1.94, 24.43], [3.6, 9.31, 37.99], [3.6, 1.99, 37.98], [3.6, 5.65, 37.71], [2.2, 7.05, 37.22], [2.2, 4.25, 37.23], [2.21, 0.59, 37.26], [2.2, 9.35, 35.42], [2.2, 1.97, 35.42], [2.2, 5.65, 35.44], [0.8, 7.01, 34.45], [0.8, 4.3, 34.46], [0.8, 0.6, 34.49], [3.6, 9.34, 32.8], [3.6, 1.97, 32.8], [3.6, 5.66, 32.76], [2.2, 7.02, 31.78], [2.2, 4.29, 31.78], [2.2, 0.6, 31.83], [2.22, 9.35, 30.18], [2.2, 1.92, 30.01], [2.22, 5.67, 30.1], [0.82, 7.03, 29.2], [0.79, 4.28, 29.21], [0.78, 0.59, 29.1], [3.72, 9.38, 27.46], [3.2, 1.74, 26.5], [3.62, 5.68, 27.43], [2.21, 7.1, 26.76], [2.21, 4.3, 26.64], [2.29, 9.98, 25.9], [0.81, 9.31, 37.99], [0.81, 1.99, 37.98], [0.8, 5.65, 37.71], [5.0, 7.05, 37.22], [5.0, 4.25, 37.23], [5.0, 0.59, 37.26], [5.0, 9.35, 35.42], [5.0, 1.97, 35.42], [4.99, 5.65, 35.44], [3.6, 7.01, 34.45], [3.6, 4.3, 34.46], [3.6, 0.6, 34.49], [0.8, 9.34, 32.8], [0.8, 1.97, 32.8], [0.8, 5.66, 32.76], [5.0, 7.02, 31.78], [5.0, 4.29, 31.78], [5.0, 0.6, 31.83], [5.02, 9.34, 30.15], [4.96, 1.94, 30.1], [4.99, 5.63, 30.11], [3.67, 7.03, 29.15], [3.55, 4.25, 29.18], [3.6, 0.55, 29.12], [0.91, 9.38, 27.48], [0.59, 1.98, 27.49], [0.78, 5.69, 27.48], [5.01, 7.06, 26.49], [4.98, 4.23, 26.69], [5.03, 2.31, 25.67]], "relaxed_positions_A": [[2.72, 4.99, 6.81], [4.48, 2.71, 7.39], [3.01, 0.13, 7.26], [4.41, 7.66, 7.3], [4.64, 4.47, 7.1], [2.86, 1.93, 7.18], [4.55, 9.41, 6.9], [2.78, 6.93, 7.18], [0.03, 10.06, 8.49], [1.87, 7.6, 8.63], [5.57, 5.1, 8.59], [1.83, 2.55, 8.64], [2.0, 9.51, 8.63], [0.0, 7.06, 8.64], [1.73, 4.41, 8.51], [0.01, 2.03, 8.69], [2.77, 5.04, 10.17], [4.69, 2.62, 10.28], [2.84, 0.04, 10.24], [4.64, 7.6, 10.26], [4.78, 4.52, 10.23], [2.82, 2.01, 10.24], [4.58, 9.48, 10.17], [2.78, 7.12, 10.25], [0.0, 10.11, 11.82], [1.91, 7.68, 11.82], [0.04, 5.11, 11.82], [1.86, 2.54, 11.82], [2.0, 9.58, 11.82], [0.04, 7.07, 11.82], [1.76, 4.41, 11.82], [0.0, 2.08, 11.82], [2.8, 5.05, 13.42], [4.7, 2.63, 13.42], [2.83, 0.05, 13.42], [4.66, 7.6, 13.42], [4.79, 4.53, 13.42], [2.84, 2.01, 13.42], [4.55, 9.47, 13.42], [2.8, 7.13, 13.42], [0.0, 10.11, 15.02], [1.91, 7.68, 15.02], [0.04, 5.11, 15.02], [1.86, 2.54, 15.02], [2.0, 9.58, 15.02], [0.04, 7.07, 15.02], [1.76, 4.41, 15.02], [0.0, 2.08, 15.02], [2.8, 5.05, 16.62], [4.7, 2.63, 16.62], [2.83, 0.05, 16.62], [4.66, 7.6, 16.62], [4.79, 4.53, 16.62], [2.84, 2.01, 16.62], [4.55, 9.47, 16.62], [2.8, 7.13, 16.62], [0.0, 10.11, 18.22], [1.91, 7.68, 18.22], [0.04, 5.11, 18.22], [1.86, 2.54, 18.22], [2.0, 9.58, 18.22], [0.04, 7.07, 18.22], [1.76, 4.41, 18.22], [0.0, 2.08, 18.22], [2.8, 5.04, 19.84], [4.7, 2.61, 19.81], [2.83, 0.06, 19.83], [4.65, 7.61, 19.81], [4.79, 4.52, 19.82], [2.83, 2.02, 19.81], [4.57, 9.49, 19.86], [2.8, 7.12, 19.81], [5.58, 10.08, 21.53], [1.89, 7.66, 21.39], [0.04, 5.11, 21.41], [1.84, 2.55, 21.4], [1.98, 9.56, 21.42], [0.02, 7.08, 21.39], [1.77, 4.43, 21.47], [0.0, 2.04, 21.38], [2.81, 5.04, 23.12], [4.66, 2.58, 22.93], [2.81, 0.05, 23.01], [4.61, 7.61, 22.98], [4.78, 4.46, 22.98], [2.82, 1.97, 22.95], [4.53, 9.47, 23.18], [2.79, 7.12, 22.97], [5.33, 9.93, 25.03], [1.82, 7.66, 24.49], [0.05, 5.09, 24.52], [1.85, 2.43, 24.53], [1.88, 9.59, 24.58], [0.08, 6.98, 24.37], [1.72, 4.28, 24.62], [0.0, 1.92, 24.43], [3.61, 9.29, 37.99], [3.6, 1.96, 37.98], [3.6, 5.63, 37.71], [2.2, 7.03, 37.22], [2.2, 4.23, 37.23], [2.21, 0.57, 37.26], [2.2, 9.32, 35.42], [2.2, 1.94, 35.42], [2.2, 5.63, 35.44], [0.8, 6.99, 34.46], [0.8, 4.27, 34.46], [0.81, 0.57, 34.49], [3.6, 9.32, 32.8], [3.6, 1.94, 32.8], [3.6, 5.63, 32.76], [2.2, 7.0, 31.78], [2.2, 4.26, 31.78], [2.2, 0.57, 31.83], [2.2, 9.32, 30.19], [2.24, 1.91, 29.95], [2.21, 5.64, 30.12], [0.83, 7.0, 29.2], [0.79, 4.24, 29.19], [0.81, 0.54, 29.14], [3.75, 9.39, 27.43], [3.18, 1.75, 26.52], [3.63, 5.66, 27.48], [2.23, 7.09, 26.81], [2.23, 4.28, 26.64], [2.28, 9.98, 25.93], [0.81, 9.29, 37.99], [0.81, 1.96, 37.98], [0.81, 5.63, 37.71], [5.0, 7.03, 37.22], [5.0, 4.23, 37.23], [5.0, 0.57, 37.26], [5.0, 9.32, 35.42], [5.0, 1.94, 35.42], [5.0, 5.63, 35.44], [3.6, 6.99, 34.46], [3.6, 4.27, 34.46], [3.6, 0.57, 34.49], [0.8, 9.32, 32.8], [0.8, 1.94, 32.8], [0.8, 5.63, 32.76], [5.0, 7.0, 31.78], [5.0, 4.26, 31.78], [5.0, 0.57, 31.83], [5.0, 9.31, 30.12], [4.99, 1.91, 30.08], [5.01, 5.6, 30.12], [3.7, 7.02, 29.16], [3.53, 4.23, 29.2], [3.6, 0.51, 29.15], [0.91, 9.34, 27.48], [0.6, 1.93, 27.49], [0.79, 5.67, 27.47], [5.0, 7.03, 26.5], [4.98, 4.19, 26.72], [5.04, 2.25, 25.71]], "largest_force_eV_per_A": 0.053}, "notes_on_the_results": {"warnings": ["The joined cell has rearranged, moving an atom of B in Pt₂B by 1.8 Å, and another search could end elsewhere."]}, "run_times": ["structure search with the learned potential PET-MAD and D3 (156 atoms): 501 s on 16 vCPUs (AMD EPYC).", "r²SCAN+rVV10 potentials and edges of a bulk crystal in our DFT code (8 atoms): 4 s on 16 vCPUs (AMD EPYC).", "HSE06 band edges of a bulk crystal in our DFT code (8 atoms): 8 s on 16 vCPUs (AMD EPYC).", "r²SCAN+rVV10 relaxation of a slab in our DFT code, 3 runs (60 to 156 atoms): 47 to 774 s each on 16 vCPUs (AMD EPYC, Intel Xeon).", "r²SCAN+rVV10 single point of a slab in our DFT code, 3 runs (60 to 156 atoms): 60 to 633 s each on 16 vCPUs (Intel Xeon)."]}